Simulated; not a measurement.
{"reaction": "SiCl(CH3)3 + SiH3N(CH3)2 → Si(CH3)3(N(CH3)2) + SiH3Cl", "what": "Exchange of ligands in the gas: Cl on Si changes places with N(CH3)2 on the Si of SiH3N(CH3)2.", "about": "One reaction of two uncharged molecules in the gas. The first is a precursor for atomic layer or chemical vapour deposition, a fragment of one or the product of its earlier exchanges, and the other a co-reactant, etchant, by-product or radical that it may meet. Such reactions run where doses overlap, and are only analogues of those on a surface. The reaction was listed by rule, so the same pair may react faster in another way, and its molecules may never have been made. Each is taken as a monomer, though some, such as BH3 and many of Al's, dimerise. Formulas show which atoms are joined, and no multiple bonds.", "method": {"program": "PySCF 2.15.1, in Gaussian basis sets with density fitting. Elements beyond Kr have scalar-relativistic core potentials, and lighter ones no relativity.", "search": "The learned potential OrbMol-v2 searched each molecule's shapes, conformers and spins. It sought the path from random guesses with the bonds half made, and by drawing the free molecules together, and followed each saddle down on both sides. Isomers of one complex are taken to interconvert freely.", "structures": "The lowest few forms of each molecule and the lowest path's saddles were relaxed in ωB97X-D3(BJ), in def2-TZVP with def2-SVP on C and H. So were that path's intermediates, and the reactants' complex and the deepest one where the potential binds them by over 34 kJ/mol, in one whole spin. That functional also gave the harmonic vibrations (by finite differences), the dipoles, the Mayer bond orders and the Hirshfeld charges, whose free atoms are spherical, spin-restricted Hartree–Fock ones.", "energies": "Single points on those structures in def2-TZVPD, with no counterpoise correction. ωB97M-V is the main method, and each molecule has the spin that is lowest in it. Open shells are unrestricted, and so is a singlet saddle, pair's complex or molecule with a partly filled d shell, where ωB97X-D3(BJ) finds that lower. Those states were tested for stability only in that functional, from which the others start. The d⁰ molecules of Cr, Ru and Os were tested too, unless a doubt says otherwise, but are taken as open shells only where all four functionals prefer that by 8 kJ/mol or more, since exact exchange favours it. Other singlet molecules are restricted and untested. r²SCAN has no exact exchange, and usually puts barriers too low. Spin–orbit coupling is left out, but for the levels of free O, OH and halogen atoms, which are from separate first-order PBE0 runs in our DFT code.", "CCSD(T)": "On restricted Hartree–Fock orbitals with a frozen core, in def2-TZVPP, plus MP2's change on going to def2-QZVPP. It isn't extrapolated to a complete basis. Transition metals' outer s and p shells, and the d shells of Ga to Br and In to I, are correlated in these valence bases with no counterpoise correction, which overbinds their saddles and complexes (by up to 26 kJ/mol, or 39%, in a few tests in MP2).", "thermal_terms": "Ideal gases at 1 bar, of rigid rotors with unscaled harmonic vibrations, each in one conformer. The entropy of modes under about 100 cm⁻¹ is damped by Grimme's formula. All the methods share these terms.", "rates": "Transition-state theory from the free reactants over each saddle, with Eckart's tunnelling. That is in series with their meeting, as hard spheres 5 Å across, and with the products' parting, by detailed balance with such a meeting (or for a single product, with its falling apart at kT/h). They're forward rates, in the limit of high pressure, with any complex in a steady state. An error of 10 kJ/mol changes one eightfold at 300 °C. The shared entropies' error can be tenfold too, and isn't in the spread."}, "known_errors": ["Against measurements on small molecules, ωB97M-V missed three of our five marks. Its reaction enthalpies are off by 7 kJ/mol on average (8%) in 27 cases with no transition metal, which passed, and by 20 (24%) in 14 with one, which missed. Its 16 rates of abstraction are off threefold on average, which passed. Its 12 other rates are off twentyfold, and their changes between like cases by 106%, which missed. The worst are its only two of transition metals: Ti(NMe2)4 with NH3 is ten million times too slow, for no known reason, and Fe(CO)4 with H2, which changes spin, 20,000 times too fast. Its 20 activation energies are off by 7 kJ/mol (42%), which missed. In that order CCSD(T), which lacks that Ti case, is off by 6%, 16%, elevenfold, eightfold and 21%. Four more cases have no calculated rate. Nearly all the rates are of silanes and germanes, and none is of Mo, W, Ru, Rh or Ir, nor of an exchange between centres, a silylation, an addition to an oxo or a transfer of O.", "In 47 random cases with a rate, most of them small, a separate search from other random starts gave one over ten times higher in 1 (2%), by 300,000 times, and over ten times lower in 2.", "DFT refines only the potential's lowest saddle for a stage, unless that fails. "], "molecules": {"SiCl(CH3)3": {"spin": "singlet", "reacting_bonds": ["Si–Cl 2.08 Å, order 1.09"], "charges_e": ["Si +0.39"], "dipole_D": 2.32, "symmetry_number": 3}, "SiH3N(CH3)2": {"spin": "singlet", "reacting_bonds": ["Si–N 1.72 Å, order 1.11"], "charges_e": ["Si +0.34"], "dipole_D": 1.06, "symmetry_number": 1}, "Si(CH3)3(N(CH3)2)": {"spin": "singlet", "reacting_bonds": ["Si–N 1.74 Å, order 1.07"], "charges_e": ["Si +0.41"], "dipole_D": 0.31, "symmetry_number": 1}, "SiH3Cl": {"spin": "singlet", "reacting_bonds": ["Si–Cl 2.05 Å, order 1.13"], "charges_e": ["Si +0.34"], "dipole_D": 1.34, "symmetry_number": 3}}, "reaction_enthalpy_at_298_K_kJ_mol": {"ωB97M-V": 15.5, "PW6B95-D3(BJ)": 16.8, "PBE0-D3(BJ)": 17.0, "r²SCAN-D4": 16.7, "CCSD(T)": 13.8, "range": "3.2 kJ/mol, 20% of their mean size", "signs": "agree"}, "of_which_zero_point_kJ_mol": -0.7, "reaction_entropy_at_298_K_J_mol_K": -7.1, "ωB97M-V_reaction_free_energy_at_1_bar_kJ_mol": {"100 °C": 18.5, "200 °C": 19.7, "300 °C": 21.0, "400 °C": 22.4}, "paths": [{"whole_spin": "singlet", "tries": 128, "path": "The lowest found. A lower one may exist.", "stages": [{"saddle_between": "the reactants' complex and the products' complex, by descents on the potential, whose saddle is like this one", "imaginary_mode_cm-1": "131i", "enthalpy_over_the_free_reactants_at_298_K_kJ_mol": {"ωB97M-V": 108.2, "PW6B95-D3(BJ)": 106.8, "PBE0-D3(BJ)": 109.8, "r²SCAN-D4": 113.9, "range": "7.1 kJ/mol, 6% of their mean size", "signs": "agree"}, "of_which_zero_point_kJ_mol": 13.2, "entropy_at_298_K_J_mol_K": -212.0, "parting": ["Si–Cl 2.36 Å, order 0.66", "Si–N 1.84 Å, order 0.79"], "forming": ["Si–N 2.11 Å, order 0.55", "Si–Cl 2.68 Å, order 0.27"], "charge_on_the_first_reactants_atoms_e": -0.15, "structure_Å": "C 0.00 0.00 0.00; H 0.33 -0.04 1.05; H 0.90 0.15 -0.62; H -0.67 0.87 -0.10; Si -0.93 -1.59 -0.47; C -2.54 -1.16 0.48; H -3.45 -1.52 -0.01; H -2.60 -0.07 0.51; H -2.56 -1.50 1.52; C -1.32 -1.53 -2.30; H -0.41 -1.53 -2.90; H -1.97 -2.35 -2.65; H -1.85 -0.58 -2.48; Cl 1.24 -2.53 -0.54; C -2.69 -4.02 -0.27; H -2.81 -5.10 -0.16; H -3.31 -3.52 0.48; H -3.03 -3.73 -1.27; N -1.27 -3.63 -0.08; C -0.89 -3.95 1.32; H -1.04 -5.02 1.53; H -1.53 -3.37 2.01; H 0.16 -3.69 1.49; Si -0.23 -4.68 -1.19; H -1.17 -5.82 -1.41; H 0.93 -5.30 -0.52; H -0.02 -4.10 -2.53"}]}], "rates": {"°C": [100, 200, 300, 400], "log10_rate_constant_cm3_per_molecule_and_s": {"ωB97M-V": [-32.6, -29.2, -27.0, -25.4], "PW6B95-D3(BJ)": [-32.4, -29.1, -26.9, -25.3], "PBE0-D3(BJ)": [-32.9, -29.4, -27.1, -25.5], "r²SCAN-D4": [-33.4, -29.9, -27.5, -25.8], "range": [1.0, 0.8, 0.6, 0.5]}, "ωB97M-V_log10_chance_per_collision": [-23.2, -19.8, -17.6, -16.0], "ωB97M-V_limited_at_300_°C_by": "a saddle", "ωB97M-V_tunnelling_factor_at_the_highest_saddle": [1.0, 1.0, 1.0, 1.0]}, "run_times": ["search over shapes, conformers and spins, with the learned potential OrbMol-v2, 4 runs (5 to 22 atoms): 12 to 74 s each on 4 vCPUs (AMD EPYC).", "ωB97X-D3(BJ) relaxations and vibrations, and single points in four functionals, in PySCF, 2 runs (14 to 22 atoms): 279 to 660 s each on 8 vCPUs (AMD EPYC, Intel Xeon).", "ωB97X-D3(BJ) relaxations and vibrations, and single points in four functionals, in PySCF, 2 runs (5 to 13 atoms): 37 to 245 s each on 4 vCPUs (AMD EPYC).", "search for a reaction's path, with the learned potential OrbMol-v2, 2 runs (27 atoms): 1,023 to 1,395 s each on 16 vCPUs (AMD EPYC).", "ωB97X-D3(BJ) saddle search and vibrations, and single points in four functionals, in PySCF (27 atoms): 1,376 s on 16 vCPUs (AMD EPYC).", "CCSD(T) in a triple-zeta basis, and MP2 in that and a quadruple-zeta one, in PySCF (14 atoms): 504 s on 16 vCPUs (AMD EPYC).", "CCSD(T) in a triple-zeta basis, and MP2 in that and a quadruple-zeta one, in PySCF (13 atoms): 349 s on 8 vCPUs (AMD EPYC).", "CCSD(T) in a triple-zeta basis, and MP2 in that and a quadruple-zeta one, in PySCF (22 atoms): 2,165 s on 32 vCPUs (AMD EPYC).", "CCSD(T) in a triple-zeta basis, and MP2 in that and a quadruple-zeta one, in PySCF (5 atoms): 24 s on 4 vCPUs (AMD EPYC)."]}